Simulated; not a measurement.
{"series": "Thermal ALD on θ-CuAl₂(101) with AlCl3 and then H2", "what_changes": "the metal's precursor", "about": "These values are gathered from the members' own records, and the series may have further members that aren't given here. A pair of members is compared in the methods that have both. The methods disagree on it if two put it in opposite orders, each by more than any stated margin, and it's otherwise too close to tell if one is within that margin. Signs are counted likewise. A percentage is null where the mean size is within the margin. Agreement between methods doesn't show that they're right.", "quantities": [{"quantity": "the lowest temperature at which the precursor by itself goes on depositing its metal, or a carbide, nitride, oxide or phosphide of it, in K", "methods_and_checks": ["Our own mean-field simulations of thermal ALD on one face of the film, every 25 °C from 50 to 650 °C, with rate constants from plane-wave DFT: rev-vdW-DF2's structures and vibrations, and each functional's single points. Doses are 10 Pa of the precursor for 2 s and 100 Pa of each co-reactant for 10 s. optB88-vdW is close kin to rev-vdW-DF2, and RPBE has no dispersion, which can give a molecule a false barrier to landing. The model has only the film's own surface and buries free carbon only where a quantity says so, so it can miss the decomposition that ends a real window. It assumes that by-products never return, so that an uphill cycle can run, that a dose of Si or B limits itself, and that just one layer of a compound film can react in a cycle, and mixes freely. It also assumes that H and a co-reactant's own species don't crowd the precursor's, though in DFT's layers they do. Many windows rest on that, so a note gives rev-vdW-DF2's value with shared crowding where it differs. Each cycle has its own list of steps, whose choice can change a carbon-bearing precursor's growth hundreds of times, and decide whether there is any. A full layer can jam, since a step's products need their whole size in it, which can give a false lack of growth. Growth can be very sensitive to those sizes: making one residue 7% smaller cut one cycle's a hundredfold, and giving fragments that differ only in H their own sizes, in place of one, moved some onsets by over 200 K, in several functionals alike. Growth counts as the film's where it's near its composition, the precursor doesn't go on depositing with its residues, and no one foreign solid stays favoured, with over one atom a nm² of its foreign elements on the face, through all the doses (in unlimited growth, the precursor's) of the last cycle, or of most of the last ones where they swing. One usually is after some dose, so a real film may be impure. Growth doesn't count as self-limited where a longer dose of the precursor, or of a co-reactant with Al or Zn, was found to raise the deposit steeply, to several layers. All four functionals put every checked deposition from a halide, a carbonyl or RuO4 too far uphill, by about half of its enthalpy's mean size, so a lack of growth, or etching, may be false even where they agree. This model missed our pass mark against published processes (70% of each outcome right, and temperatures within 50 K, better than guessing their median and 75% in order). So did an earlier version, whose cases guided its changes. It ran at its own doses, on flat faces, and is fitted to no case, but wasn't built blind to any. Growth counted, self-limited or not, at any temperature that the paper tried, unless one foreign solid stayed favoured. The figures are rev-vdW-DF2's. Its new cases are too few for a pass. Of 6 processes that grew the metal, it grew it in 3, but all of those are just old cases with one more dose. In 6 that grew an oxide or a nitride, it grew no metal, but nothing else either. For 7 precursors, its temperatures of decomposition were a mean 219 K from the published ones (42% of the absolute temperature; +162 K with its sign), or 120 K (23%; +40 K) if their carbon can become graphite, against 85 K for guessing their median. Many of the published ones are only upper bounds, and one is disputed. On the old cases, which are no test of the changes, it grew the metal in 19 of the 24 that did (RPBE in 4, and rev-vdW-DF2 in 2 if every adsorbate crowds every other), and wrongly in 3 of the 11 that didn't. It was off by 78 K (16%; +58 K) in 18 lowest reported temperatures of growth, against 47 K for guessing, and by 267 K (50%; +255 K) in 8 of decomposition, or 126 K (24%; +37 K) with graphite, against 86 K. Temperatures outside 50 to 650 °C count as those ends, and without graphite 9 of the 15 precursors didn't decompose below 650 °C. Most of the processes that grew the metal burn the ligands of Ru, Rh or Ir, and none confirms the model's growth from a chloride, or of a silicide or an aluminide. The model also missed our pass mark on published processes for Co, Cu, Ni, Pt, W and four nitrides, with no silicide or aluminide among them. They were listed beforehand, but the model was then changed after runs on closely related cycles, and a few weren't calculated. In rev-vdW-DF2 it grew the metal in 13 of 15 that did (7 if every adsorbate crowds every other, and 4 in RPBE), though two of those were only a Cu precursor's own decomposition. The count stayed at 13 until more of nitrogen's steps were added, which made it 14, but that came after these results had been seen, so the gain is no test. It grew the metal in just 2 of 12 more that had been set aside as poorer tests. It grew a conducting nitride in 2 of 10 that did, and only from 450 °C. Of 28 that gave an oxide, another nitride or nothing, it wrongly grew the conductor in 11 (4 with that crowding), and nothing in 14. With O₂ or O₃ as the only co-reactant, all 12 processes of Co, Cu, Ni and W really gave oxides, but it gave the metal in 7. It was off by a mean 122 K (23% of the absolute temperature; +89 K with its sign) in 11 lowest reported temperatures of growth, most of all on the nitrides, against 79 K for guessing their median. In 11 temperatures of decomposition, many only bounds and none on Cu or Ni, it was off by 264 K (51%; +264 K), or 135 K (26%; +84 K) with graphite, against 66 K. Those figures count as 650 °C the 2 that didn't grow below that, and the 7 that didn't decompose (1 with graphite)."], "members": [{"member": "Cu(P(CH3)3)(acac)", "note": "With shared crowding, 923 K. Any metal from the precursor by itself grows at this compound face's rates, though it would soon cover the face, so such growth may be false. As the precursor lands, a ligand already lets go of much of its hold on the metal, so its binding includes that, and its first barriers aren't those of the whole molecule. Whether a search finds such a form is partly chance, and can make similar precursors' binding differ by over 2 eV. The precursor's carbon has no sink in the model's main runs, so any that stays shuts the face, and limits the growth by assumption. A lack of deposition by the precursor alone, or a window's upper end, is therefore no sign that it's stable. In the other limit, if its carbon can also become graphite with no barrier, which may be too easy, the precursor alone still stops up to 650 °C in rev-vdW-DF2. Other residues, or fragments that don't reach bare C, can still shut the face, so that is no sign of stability either. Near or below the simulated amounts of Cu* and O*, DFT's layers rebuild the face or react, so their saturation is unsure, and a real face may go on reacting.", "rev-vdW-DF2": 848.0, "r²SCAN+rVV10": 923.0, "optB88-vdW": 873.0, "RPBE": 873.0}, {"member": "Cu(P(CH3)3)Cp", "note": "No temperature can be given in rev-vdW-DF2, r²SCAN+rVV10, optB88-vdW and RPBE. As the precursor lands, a ligand already lets go of much of its hold on the metal, so its binding includes that, and its first barriers aren't those of the whole molecule. Whether a search finds such a form is partly chance, and can make similar precursors' binding differ by over 2 eV. The precursor's carbon has no sink in the model's main runs, so any that stays shuts the face, and limits the growth by assumption. A lack of deposition by the precursor alone, or a window's upper end, is therefore no sign that it's stable. In the other limit, if its carbon can also become graphite with no barrier, which may be too easy, the precursor alone first goes on depositing at 350 °C in rev-vdW-DF2. Only bare C atoms and chains become graphite, so any other fragments can jam the face, and delay that by over 100 K. Near or below the simulated amounts of Cu*, DFT's layers rebuild the face or react, so their saturation is unsure, and a real face may go on reacting."}, {"member": "Cu(acac)2", "note": "No temperature can be given in r²SCAN+rVV10. With shared crowding, none. Any metal from the precursor by itself grows at this compound face's rates, though it would soon cover the face, so such growth may be false. As the precursor lands, a ligand already lets go of much of its hold on the metal, so its binding includes that, and its first barriers aren't those of the whole molecule. Whether a search finds such a form is partly chance, and can make similar precursors' binding differ by over 2 eV. The precursor's carbon has no sink in the model's main runs, so any that stays shuts the face, and limits the growth by assumption. A lack of deposition by the precursor alone, or a window's upper end, is therefore no sign that it's stable. In the other limit, if its carbon can also become graphite with no barrier, which may be too easy, the precursor alone still stops up to 650 °C in rev-vdW-DF2. Other residues, or fragments that don't reach bare C, can still shut the face, so that is no sign of stability either. Near or below the simulated amounts of Cu*, C* and O*, DFT's layers rebuild the face or react, so their saturation is unsure, and a real face may go on reacting.", "rev-vdW-DF2": 873.0, "optB88-vdW": 898.0, "RPBE": 873.0}, {"member": "Cu(dmap)2", "note": "No temperature can be given in rev-vdW-DF2, r²SCAN+rVV10, optB88-vdW and RPBE. As the precursor lands, a ligand already lets go of much of its hold on the metal, so its binding includes that, and its first barriers aren't those of the whole molecule. Whether a search finds such a form is partly chance, and can make similar precursors' binding differ by over 2 eV. The precursor's carbon has no sink in the model's main runs, so any that stays shuts the face, and limits the growth by assumption. A lack of deposition by the precursor alone, or a window's upper end, is therefore no sign that it's stable. In the other limit, if its carbon can also become graphite with no barrier, which may be too easy, the precursor alone still stops up to 650 °C in rev-vdW-DF2. Other residues, or fragments that don't reach bare C, can still shut the face, so that is no sign of stability either. Near or below the simulated amounts of Cu*, dmap* and O*, DFT's layers rebuild the face or react, so their saturation is unsure, and a real face may go on reacting."}, {"member": "Cu(hfac)(cod)", "note": "No temperature can be given in rev-vdW-DF2, r²SCAN+rVV10, optB88-vdW and RPBE. As the precursor lands, a ligand already lets go of much of its hold on the metal, so its binding includes that, and its first barriers aren't those of the whole molecule. Whether a search finds such a form is partly chance, and can make similar precursors' binding differ by over 2 eV. The precursor's carbon has no sink in the model's main runs, so any that stays shuts the face, and limits the growth by assumption. A lack of deposition by the precursor alone, or a window's upper end, is therefore no sign that it's stable. In the other limit, if its carbon can also become graphite with no barrier, which may be too easy, the precursor alone still stops up to 650 °C in rev-vdW-DF2. Other residues, or fragments that don't reach bare C, can still shut the face, so that is no sign of stability either. Near or below the simulated amounts of Cu*, F* and O*, DFT's layers rebuild the face or react, so their saturation is unsure, and a real face may go on reacting."}, {"member": "Cu(hfac)(vtms)", "note": "No temperature can be given in rev-vdW-DF2, r²SCAN+rVV10, optB88-vdW and RPBE. As the precursor lands, a ligand already lets go of much of its hold on the metal, so its binding includes that, and its first barriers aren't those of the whole molecule. Whether a search finds such a form is partly chance, and can make similar precursors' binding differ by over 2 eV. The precursor's carbon has no sink in the model's main runs, so any that stays shuts the face, and limits the growth by assumption. A lack of deposition by the precursor alone, or a window's upper end, is therefore no sign that it's stable. In the other limit, if its carbon can also become graphite with no barrier, which may be too easy, the precursor alone still stops up to 650 °C in rev-vdW-DF2. Other residues, or fragments that don't reach bare C, can still shut the face, so that is no sign of stability either. Near or below the simulated amounts of Cu*, F* and O*, DFT's layers rebuild the face or react, so their saturation is unsure, and a real face may go on reacting."}, {"member": "Cu(hfac)2", "note": "No temperature can be given in rev-vdW-DF2, r²SCAN+rVV10, optB88-vdW and RPBE. As the precursor lands, a ligand already lets go of much of its hold on the metal, so its binding includes that, and its first barriers aren't those of the whole molecule. Whether a search finds such a form is partly chance, and can make similar precursors' binding differ by over 2 eV. The precursor's carbon has no sink in the model's main runs, so any that stays shuts the face, and limits the growth by assumption. A lack of deposition by the precursor alone, or a window's upper end, is therefore no sign that it's stable. In the other limit, if its carbon can also become graphite with no barrier, which may be too easy, the precursor alone still stops up to 650 °C in rev-vdW-DF2. Other residues, or fragments that don't reach bare C, can still shut the face, so that is no sign of stability either. Near or below the simulated amounts of Cu*, F* and O*, DFT's layers rebuild the face or react, so their saturation is unsure, and a real face may go on reacting."}, {"member": "[Cu(Me-amd)]2", "note": "With shared crowding, 523 K. Any metal from the precursor by itself grows at this compound face's rates, though it would soon cover the face, so such growth may be false. As the precursor lands, a ligand already lets go of much of its hold on the metal, so its binding includes that, and its first barriers aren't those of the whole molecule. Whether a search finds such a form is partly chance, and can make similar precursors' binding differ by over 2 eV. The precursor's carbon has no sink in the model's main runs, so any that stays shuts the face, and limits the growth by assumption. A lack of deposition by the precursor alone, or a window's upper end, is therefore no sign that it's stable. In the other limit, if its carbon can also become graphite with no barrier, which may be too easy, the precursor alone first goes on depositing at 400 °C in rev-vdW-DF2. Only bare C atoms and chains become graphite, so any other fragments can jam the face, and delay that by over 100 K. Near or below the simulated amounts of Cu*, Me-amd*, C* and N*, DFT's layers rebuild the face or react, so their saturation is unsure, and a real face may go on reacting.", "rev-vdW-DF2": 673.0, "r²SCAN+rVV10": 723.0, "optB88-vdW": 423.0, "RPBE": 523.0}, {"member": "[Cu(iPr-amd)]2", "note": "With shared crowding, 648 K. Any metal from the precursor by itself grows at this compound face's rates, though it would soon cover the face, so such growth may be false. At 325 °C in r²SCAN+rVV10 the deposit rises in step with the precursor's dose, though the precursor alone deposits almost nothing. That run has only the shared steps, and may crowd the precursor's own O, N or Si differently, so either result may be false. As the precursor lands, a ligand already lets go of much of its hold on the metal, so its binding includes that, and its first barriers aren't those of the whole molecule. Whether a search finds such a form is partly chance, and can make similar precursors' binding differ by over 2 eV. The precursor's carbon has no sink in the model's main runs, so any that stays shuts the face, and limits the growth by assumption. A lack of deposition by the precursor alone, or a window's upper end, is therefore no sign that it's stable. In the other limit, if its carbon can also become graphite with no barrier, which may be too easy, the precursor alone first goes on depositing at 400 °C in rev-vdW-DF2. Only bare C atoms and chains become graphite, so any other fragments can jam the face, and delay that by over 100 K. Near or below the simulated amounts of Cu*, C* and N*, DFT's layers rebuild the face or react, so their saturation is unsure, and a real face may go on reacting.", "rev-vdW-DF2": 598.0, "r²SCAN+rVV10": 498.0, "optB88-vdW": 623.0, "RPBE": 523.0}, {"member": "[CuCl]3", "note": "None up to 923 K in RPBE. For this halide the functionals may err downhill. rev-vdW-DF2's enthalpy of 1/4 [CuCl]4(g) → Cu(s) + 1/2 Cl2(g) at 25 °C is 0.72 eV, 28% under ωB97M-V's 1.00 (which uses the metal's measured sublimation), and optB88-vdW's is near it. So their growth, above all by the precursor alone, may be false or begin too cold. Any metal from the precursor by itself grows at this compound face's rates, though it would soon cover the face, so such growth may be false. In rev-vdW-DF2 CuCl's dose is over 10,000 times its vapour pressure at 50 °C, so it would probably just condense there. The model doesn't let it, so any growth there may be false. Near or below the simulated amounts of Cu* and Cl*, DFT's layers rebuild the face or react, so their saturation is unsure, and a real face may go on reacting.", "rev-vdW-DF2": 748.0, "r²SCAN+rVV10": 798.0, "optB88-vdW": 798.0}, {"member": "[CuI]3", "note": "Perhaps lower in rev-vdW-DF2 and r²SCAN+rVV10. For this halide the functionals may err downhill. rev-vdW-DF2's enthalpy of 1/4 [CuI]4(g) → Cu(s) + 1/2 I2(g) at 25 °C is 0.16 eV, 62% under ωB97M-V's 0.42 (which uses the metal's measured sublimation), and optB88-vdW's is near it. So their growth, above all by the precursor alone, may be false or begin too cold. Any metal from the precursor by itself grows at this compound face's rates, though it would soon cover the face, so such growth may be false. In rev-vdW-DF2 CuI's dose is over 10,000 times its vapour pressure at 50 to 175 °C, so it would probably just condense there. The model doesn't let it, so any growth there may be false. Near or below the simulated amounts of Cu* and I*, DFT's layers rebuild the face or react, so their saturation is unsure, and a real face may go on reacting.", "rev-vdW-DF2": 323.0, "r²SCAN+rVV10": 323.0, "optB88-vdW": 348.0, "RPBE": 498.0}], "agreement": {"margin": 25.0, "all methods but RPBE": {"on_each_member's_sign": {"agree": 6, "disagree": 0}, "on_each_pair's_order": {"agree": 13, "disagree": 1, "too_close_to_tell": 1}}, "all methods": {"on_each_member's_sign": {"agree": 6, "disagree": 0}, "on_each_pair's_order": {"agree": 11, "disagree": 1, "too_close_to_tell": 3}}, "optB88-vdW against rev-vdW-DF2": {"on_each_member's_sign": {"agree": 6, "disagree": 0}, "on_each_pair's_order": {"agree": 13, "disagree": 1, "too_close_to_tell": 1}, "mean_difference": -16.7, "mean_absolute_difference_as_percent_of_the_mean_size": 9.8, "mean_absolute_difference_in_changes_between_members_as_percent_of_their_mean_size": 42.0}, "r²SCAN+rVV10 against rev-vdW-DF2": {"on_each_member's_sign": {"agree": 5, "disagree": 0}, "on_each_pair's_order": {"agree": 10, "disagree": 0}, "mean_difference": 15.0, "mean_absolute_difference_as_percent_of_the_mean_size": 8.6, "mean_absolute_difference_in_changes_between_members_as_percent_of_their_mean_size": 33.3}, "RPBE against rev-vdW-DF2": {"on_each_member's_sign": {"agree": 5, "disagree": 0}, "on_each_pair's_order": {"agree": 6, "disagree": 0, "too_close_to_tell": 4}, "mean_difference": -5.0, "mean_absolute_difference_as_percent_of_the_mean_size": 12.8, "mean_absolute_difference_in_changes_between_members_as_percent_of_their_mean_size": 55.6}}}, {"quantity": "the lowest temperature at which one dose of the precursor by itself leaves a C atom a nm² in broken ligands, in K", "methods_and_checks": ["Our own mean-field simulations of thermal ALD on one face of the film, every 25 °C from 50 to 650 °C, with rate constants from plane-wave DFT: rev-vdW-DF2's structures and vibrations, and each functional's single points. Doses are 10 Pa of the precursor for 2 s and 100 Pa of each co-reactant for 10 s. optB88-vdW is close kin to rev-vdW-DF2, and RPBE has no dispersion, which can give a molecule a false barrier to landing. The model has only the film's own surface and buries free carbon only where a quantity says so, so it can miss the decomposition that ends a real window. It assumes that by-products never return, so that an uphill cycle can run, that a dose of Si or B limits itself, and that just one layer of a compound film can react in a cycle, and mixes freely. It also assumes that H and a co-reactant's own species don't crowd the precursor's, though in DFT's layers they do. Many windows rest on that, so a note gives rev-vdW-DF2's value with shared crowding where it differs. Each cycle has its own list of steps, whose choice can change a carbon-bearing precursor's growth hundreds of times, and decide whether there is any. A full layer can jam, since a step's products need their whole size in it, which can give a false lack of growth. Growth can be very sensitive to those sizes: making one residue 7% smaller cut one cycle's a hundredfold, and giving fragments that differ only in H their own sizes, in place of one, moved some onsets by over 200 K, in several functionals alike. Growth counts as the film's where it's near its composition, the precursor doesn't go on depositing with its residues, and no one foreign solid stays favoured, with over one atom a nm² of its foreign elements on the face, through all the doses (in unlimited growth, the precursor's) of the last cycle, or of most of the last ones where they swing. One usually is after some dose, so a real film may be impure. Growth doesn't count as self-limited where a longer dose of the precursor, or of a co-reactant with Al or Zn, was found to raise the deposit steeply, to several layers. All four functionals put every checked deposition from a halide, a carbonyl or RuO4 too far uphill, by about half of its enthalpy's mean size, so a lack of growth, or etching, may be false even where they agree. This model missed our pass mark against published processes (70% of each outcome right, and temperatures within 50 K, better than guessing their median and 75% in order). So did an earlier version, whose cases guided its changes. It ran at its own doses, on flat faces, and is fitted to no case, but wasn't built blind to any. Growth counted, self-limited or not, at any temperature that the paper tried, unless one foreign solid stayed favoured. The figures are rev-vdW-DF2's. Its new cases are too few for a pass. Of 6 processes that grew the metal, it grew it in 3, but all of those are just old cases with one more dose. In 6 that grew an oxide or a nitride, it grew no metal, but nothing else either. For 7 precursors, its temperatures of decomposition were a mean 219 K from the published ones (42% of the absolute temperature; +162 K with its sign), or 120 K (23%; +40 K) if their carbon can become graphite, against 85 K for guessing their median. Many of the published ones are only upper bounds, and one is disputed. On the old cases, which are no test of the changes, it grew the metal in 19 of the 24 that did (RPBE in 4, and rev-vdW-DF2 in 2 if every adsorbate crowds every other), and wrongly in 3 of the 11 that didn't. It was off by 78 K (16%; +58 K) in 18 lowest reported temperatures of growth, against 47 K for guessing, and by 267 K (50%; +255 K) in 8 of decomposition, or 126 K (24%; +37 K) with graphite, against 86 K. Temperatures outside 50 to 650 °C count as those ends, and without graphite 9 of the 15 precursors didn't decompose below 650 °C. Most of the processes that grew the metal burn the ligands of Ru, Rh or Ir, and none confirms the model's growth from a chloride, or of a silicide or an aluminide. The model also missed our pass mark on published processes for Co, Cu, Ni, Pt, W and four nitrides, with no silicide or aluminide among them. They were listed beforehand, but the model was then changed after runs on closely related cycles, and a few weren't calculated. In rev-vdW-DF2 it grew the metal in 13 of 15 that did (7 if every adsorbate crowds every other, and 4 in RPBE), though two of those were only a Cu precursor's own decomposition. The count stayed at 13 until more of nitrogen's steps were added, which made it 14, but that came after these results had been seen, so the gain is no test. It grew the metal in just 2 of 12 more that had been set aside as poorer tests. It grew a conducting nitride in 2 of 10 that did, and only from 450 °C. Of 28 that gave an oxide, another nitride or nothing, it wrongly grew the conductor in 11 (4 with that crowding), and nothing in 14. With O₂ or O₃ as the only co-reactant, all 12 processes of Co, Cu, Ni and W really gave oxides, but it gave the metal in 7. It was off by a mean 122 K (23% of the absolute temperature; +89 K with its sign) in 11 lowest reported temperatures of growth, most of all on the nitrides, against 79 K for guessing their median. In 11 temperatures of decomposition, many only bounds and none on Cu or Ni, it was off by 264 K (51%; +264 K), or 135 K (26%; +84 K) with graphite, against 66 K. Those figures count as 650 °C the 2 that didn't grow below that, and the 7 that didn't decompose (1 with graphite)."], "members": [{"member": "Cu(P(CH3)3)(acac)", "note": "Perhaps lower in rev-vdW-DF2, r²SCAN+rVV10 and optB88-vdW. Any metal from the precursor by itself grows at this compound face's rates, though it would soon cover the face, so such growth may be false. As the precursor lands, a ligand already lets go of much of its hold on the metal, so its binding includes that, and its first barriers aren't those of the whole molecule. Whether a search finds such a form is partly chance, and can make similar precursors' binding differ by over 2 eV. The precursor's carbon has no sink in the model's main runs, so any that stays shuts the face, and limits the growth by assumption. A lack of deposition by the precursor alone, or a window's upper end, is therefore no sign that it's stable. In the other limit, if its carbon can also become graphite with no barrier, which may be too easy, the precursor alone still stops up to 650 °C in rev-vdW-DF2. Other residues, or fragments that don't reach bare C, can still shut the face, so that is no sign of stability either. Near or below the simulated amounts of Cu* and O*, DFT's layers rebuild the face or react, so their saturation is unsure, and a real face may go on reacting.", "rev-vdW-DF2": 323.0, "r²SCAN+rVV10": 323.0, "optB88-vdW": 323.0, "RPBE": 373.0}, {"member": "Cu(P(CH3)3)Cp", "note": "As the precursor lands, a ligand already lets go of much of its hold on the metal, so its binding includes that, and its first barriers aren't those of the whole molecule. Whether a search finds such a form is partly chance, and can make similar precursors' binding differ by over 2 eV. The precursor's carbon has no sink in the model's main runs, so any that stays shuts the face, and limits the growth by assumption. A lack of deposition by the precursor alone, or a window's upper end, is therefore no sign that it's stable. In the other limit, if its carbon can also become graphite with no barrier, which may be too easy, the precursor alone first goes on depositing at 350 °C in rev-vdW-DF2. Only bare C atoms and chains become graphite, so any other fragments can jam the face, and delay that by over 100 K. Near or below the simulated amounts of Cu*, DFT's layers rebuild the face or react, so their saturation is unsure, and a real face may go on reacting.", "rev-vdW-DF2": 448.0, "r²SCAN+rVV10": 448.0, "optB88-vdW": 473.0, "RPBE": 448.0}, {"member": "Cu(acac)2", "note": "Perhaps lower in rev-vdW-DF2, r²SCAN+rVV10 and optB88-vdW. Any metal from the precursor by itself grows at this compound face's rates, though it would soon cover the face, so such growth may be false. As the precursor lands, a ligand already lets go of much of its hold on the metal, so its binding includes that, and its first barriers aren't those of the whole molecule. Whether a search finds such a form is partly chance, and can make similar precursors' binding differ by over 2 eV. The precursor's carbon has no sink in the model's main runs, so any that stays shuts the face, and limits the growth by assumption. A lack of deposition by the precursor alone, or a window's upper end, is therefore no sign that it's stable. In the other limit, if its carbon can also become graphite with no barrier, which may be too easy, the precursor alone still stops up to 650 °C in rev-vdW-DF2. Other residues, or fragments that don't reach bare C, can still shut the face, so that is no sign of stability either. Near or below the simulated amounts of Cu*, C* and O*, DFT's layers rebuild the face or react, so their saturation is unsure, and a real face may go on reacting.", "rev-vdW-DF2": 323.0, "r²SCAN+rVV10": 323.0, "optB88-vdW": 323.0, "RPBE": 373.0}, {"member": "Cu(dmap)2", "note": "None up to 923 K in RPBE. With shared crowding, none. As the precursor lands, a ligand already lets go of much of its hold on the metal, so its binding includes that, and its first barriers aren't those of the whole molecule. Whether a search finds such a form is partly chance, and can make similar precursors' binding differ by over 2 eV. The precursor's carbon has no sink in the model's main runs, so any that stays shuts the face, and limits the growth by assumption. A lack of deposition by the precursor alone, or a window's upper end, is therefore no sign that it's stable. In the other limit, if its carbon can also become graphite with no barrier, which may be too easy, the precursor alone still stops up to 650 °C in rev-vdW-DF2. Other residues, or fragments that don't reach bare C, can still shut the face, so that is no sign of stability either. Near or below the simulated amounts of Cu*, dmap* and O*, DFT's layers rebuild the face or react, so their saturation is unsure, and a real face may go on reacting.", "rev-vdW-DF2": 423.0, "r²SCAN+rVV10": 423.0, "optB88-vdW": 398.0}, {"member": "Cu(hfac)(cod)", "note": "Perhaps lower in rev-vdW-DF2, r²SCAN+rVV10, optB88-vdW and RPBE. As the precursor lands, a ligand already lets go of much of its hold on the metal, so its binding includes that, and its first barriers aren't those of the whole molecule. Whether a search finds such a form is partly chance, and can make similar precursors' binding differ by over 2 eV. The precursor's carbon has no sink in the model's main runs, so any that stays shuts the face, and limits the growth by assumption. A lack of deposition by the precursor alone, or a window's upper end, is therefore no sign that it's stable. In the other limit, if its carbon can also become graphite with no barrier, which may be too easy, the precursor alone still stops up to 650 °C in rev-vdW-DF2. Other residues, or fragments that don't reach bare C, can still shut the face, so that is no sign of stability either. Near or below the simulated amounts of Cu*, F* and O*, DFT's layers rebuild the face or react, so their saturation is unsure, and a real face may go on reacting.", "rev-vdW-DF2": 323.0, "r²SCAN+rVV10": 323.0, "optB88-vdW": 323.0, "RPBE": 323.0}, {"member": "Cu(hfac)(vtms)", "note": "Perhaps lower in rev-vdW-DF2, r²SCAN+rVV10, optB88-vdW and RPBE. As the precursor lands, a ligand already lets go of much of its hold on the metal, so its binding includes that, and its first barriers aren't those of the whole molecule. Whether a search finds such a form is partly chance, and can make similar precursors' binding differ by over 2 eV. The precursor's carbon has no sink in the model's main runs, so any that stays shuts the face, and limits the growth by assumption. A lack of deposition by the precursor alone, or a window's upper end, is therefore no sign that it's stable. In the other limit, if its carbon can also become graphite with no barrier, which may be too easy, the precursor alone still stops up to 650 °C in rev-vdW-DF2. Other residues, or fragments that don't reach bare C, can still shut the face, so that is no sign of stability either. Near or below the simulated amounts of Cu*, F* and O*, DFT's layers rebuild the face or react, so their saturation is unsure, and a real face may go on reacting.", "rev-vdW-DF2": 323.0, "r²SCAN+rVV10": 323.0, "optB88-vdW": 323.0, "RPBE": 323.0}, {"member": "Cu(hfac)2", "note": "Perhaps lower in rev-vdW-DF2, r²SCAN+rVV10, optB88-vdW and RPBE. As the precursor lands, a ligand already lets go of much of its hold on the metal, so its binding includes that, and its first barriers aren't those of the whole molecule. Whether a search finds such a form is partly chance, and can make similar precursors' binding differ by over 2 eV. The precursor's carbon has no sink in the model's main runs, so any that stays shuts the face, and limits the growth by assumption. A lack of deposition by the precursor alone, or a window's upper end, is therefore no sign that it's stable. In the other limit, if its carbon can also become graphite with no barrier, which may be too easy, the precursor alone still stops up to 650 °C in rev-vdW-DF2. Other residues, or fragments that don't reach bare C, can still shut the face, so that is no sign of stability either. Near or below the simulated amounts of Cu*, F* and O*, DFT's layers rebuild the face or react, so their saturation is unsure, and a real face may go on reacting.", "rev-vdW-DF2": 323.0, "r²SCAN+rVV10": 323.0, "optB88-vdW": 323.0, "RPBE": 323.0}, {"member": "[Cu(Me-amd)]2", "note": "Any metal from the precursor by itself grows at this compound face's rates, though it would soon cover the face, so such growth may be false. As the precursor lands, a ligand already lets go of much of its hold on the metal, so its binding includes that, and its first barriers aren't those of the whole molecule. Whether a search finds such a form is partly chance, and can make similar precursors' binding differ by over 2 eV. The precursor's carbon has no sink in the model's main runs, so any that stays shuts the face, and limits the growth by assumption. A lack of deposition by the precursor alone, or a window's upper end, is therefore no sign that it's stable. In the other limit, if its carbon can also become graphite with no barrier, which may be too easy, the precursor alone first goes on depositing at 400 °C in rev-vdW-DF2. Only bare C atoms and chains become graphite, so any other fragments can jam the face, and delay that by over 100 K. Near or below the simulated amounts of Cu*, Me-amd*, C* and N*, DFT's layers rebuild the face or react, so their saturation is unsure, and a real face may go on reacting.", "rev-vdW-DF2": 398.0, "r²SCAN+rVV10": 373.0, "optB88-vdW": 398.0, "RPBE": 448.0}, {"member": "[Cu(iPr-amd)]2", "note": "With shared crowding, 498 K. Any metal from the precursor by itself grows at this compound face's rates, though it would soon cover the face, so such growth may be false. At 325 °C in r²SCAN+rVV10 the deposit rises in step with the precursor's dose, though the precursor alone deposits almost nothing. That run has only the shared steps, and may crowd the precursor's own O, N or Si differently, so either result may be false. As the precursor lands, a ligand already lets go of much of its hold on the metal, so its binding includes that, and its first barriers aren't those of the whole molecule. Whether a search finds such a form is partly chance, and can make similar precursors' binding differ by over 2 eV. The precursor's carbon has no sink in the model's main runs, so any that stays shuts the face, and limits the growth by assumption. A lack of deposition by the precursor alone, or a window's upper end, is therefore no sign that it's stable. In the other limit, if its carbon can also become graphite with no barrier, which may be too easy, the precursor alone first goes on depositing at 400 °C in rev-vdW-DF2. Only bare C atoms and chains become graphite, so any other fragments can jam the face, and delay that by over 100 K. Near or below the simulated amounts of Cu*, C* and N*, DFT's layers rebuild the face or react, so their saturation is unsure, and a real face may go on reacting.", "rev-vdW-DF2": 398.0, "r²SCAN+rVV10": 423.0, "optB88-vdW": 398.0, "RPBE": 448.0}], "agreement": {"margin": 25.0, "all methods but RPBE": {"on_each_member's_sign": {"agree": 9, "disagree": 0}, "on_each_pair's_order": {"agree": 21, "disagree": 0, "too_close_to_tell": 15}}, "all methods": {"on_each_member's_sign": {"agree": 9, "disagree": 0}, "on_each_pair's_order": {"agree": 20, "disagree": 0, "too_close_to_tell": 16}}, "r²SCAN+rVV10 against rev-vdW-DF2": {"on_each_member's_sign": {"agree": 9, "disagree": 0}, "on_each_pair's_order": {"agree": 21, "disagree": 0, "too_close_to_tell": 15}, "mean_difference": 0.0, "mean_absolute_difference_as_percent_of_the_mean_size": 1.5, "mean_absolute_difference_in_changes_between_members_as_percent_of_their_mean_size": 19.5}, "optB88-vdW against rev-vdW-DF2": {"on_each_member's_sign": {"agree": 9, "disagree": 0}, "on_each_pair's_order": {"agree": 22, "disagree": 0, "too_close_to_tell": 14}, "mean_difference": 0.0, "mean_absolute_difference_as_percent_of_the_mean_size": 1.5, "mean_absolute_difference_in_changes_between_members_as_percent_of_their_mean_size": 19.5}, "RPBE against rev-vdW-DF2": {"on_each_member's_sign": {"agree": 8, "disagree": 0}, "on_each_pair's_order": {"agree": 15, "disagree": 0, "too_close_to_tell": 13}, "mean_difference": 25.0, "mean_absolute_difference_as_percent_of_the_mean_size": 7.0, "mean_absolute_difference_in_changes_between_members_as_percent_of_their_mean_size": 54.2}}}, {"quantity": "the lowest temperature at which the precursor by itself goes on depositing if its carbon can also become graphite with no barrier, in K", "methods_and_checks": ["Our own mean-field simulations of thermal ALD on one face of the film, every 25 °C from 50 to 650 °C, with rate constants from plane-wave DFT: rev-vdW-DF2's structures and vibrations, and each functional's single points. Doses are 10 Pa of the precursor for 2 s and 100 Pa of each co-reactant for 10 s. optB88-vdW is close kin to rev-vdW-DF2, and RPBE has no dispersion, which can give a molecule a false barrier to landing. The model has only the film's own surface and buries free carbon only where a quantity says so, so it can miss the decomposition that ends a real window. It assumes that by-products never return, so that an uphill cycle can run, that a dose of Si or B limits itself, and that just one layer of a compound film can react in a cycle, and mixes freely. It also assumes that H and a co-reactant's own species don't crowd the precursor's, though in DFT's layers they do. Many windows rest on that, so a note gives rev-vdW-DF2's value with shared crowding where it differs. Each cycle has its own list of steps, whose choice can change a carbon-bearing precursor's growth hundreds of times, and decide whether there is any. A full layer can jam, since a step's products need their whole size in it, which can give a false lack of growth. Growth can be very sensitive to those sizes: making one residue 7% smaller cut one cycle's a hundredfold, and giving fragments that differ only in H their own sizes, in place of one, moved some onsets by over 200 K, in several functionals alike. Growth counts as the film's where it's near its composition, the precursor doesn't go on depositing with its residues, and no one foreign solid stays favoured, with over one atom a nm² of its foreign elements on the face, through all the doses (in unlimited growth, the precursor's) of the last cycle, or of most of the last ones where they swing. One usually is after some dose, so a real film may be impure. Growth doesn't count as self-limited where a longer dose of the precursor, or of a co-reactant with Al or Zn, was found to raise the deposit steeply, to several layers. All four functionals put every checked deposition from a halide, a carbonyl or RuO4 too far uphill, by about half of its enthalpy's mean size, so a lack of growth, or etching, may be false even where they agree. This model missed our pass mark against published processes (70% of each outcome right, and temperatures within 50 K, better than guessing their median and 75% in order). So did an earlier version, whose cases guided its changes. It ran at its own doses, on flat faces, and is fitted to no case, but wasn't built blind to any. Growth counted, self-limited or not, at any temperature that the paper tried, unless one foreign solid stayed favoured. The figures are rev-vdW-DF2's. Its new cases are too few for a pass. Of 6 processes that grew the metal, it grew it in 3, but all of those are just old cases with one more dose. In 6 that grew an oxide or a nitride, it grew no metal, but nothing else either. For 7 precursors, its temperatures of decomposition were a mean 219 K from the published ones (42% of the absolute temperature; +162 K with its sign), or 120 K (23%; +40 K) if their carbon can become graphite, against 85 K for guessing their median. Many of the published ones are only upper bounds, and one is disputed. On the old cases, which are no test of the changes, it grew the metal in 19 of the 24 that did (RPBE in 4, and rev-vdW-DF2 in 2 if every adsorbate crowds every other), and wrongly in 3 of the 11 that didn't. It was off by 78 K (16%; +58 K) in 18 lowest reported temperatures of growth, against 47 K for guessing, and by 267 K (50%; +255 K) in 8 of decomposition, or 126 K (24%; +37 K) with graphite, against 86 K. Temperatures outside 50 to 650 °C count as those ends, and without graphite 9 of the 15 precursors didn't decompose below 650 °C. Most of the processes that grew the metal burn the ligands of Ru, Rh or Ir, and none confirms the model's growth from a chloride, or of a silicide or an aluminide. The model also missed our pass mark on published processes for Co, Cu, Ni, Pt, W and four nitrides, with no silicide or aluminide among them. They were listed beforehand, but the model was then changed after runs on closely related cycles, and a few weren't calculated. In rev-vdW-DF2 it grew the metal in 13 of 15 that did (7 if every adsorbate crowds every other, and 4 in RPBE), though two of those were only a Cu precursor's own decomposition. The count stayed at 13 until more of nitrogen's steps were added, which made it 14, but that came after these results had been seen, so the gain is no test. It grew the metal in just 2 of 12 more that had been set aside as poorer tests. It grew a conducting nitride in 2 of 10 that did, and only from 450 °C. Of 28 that gave an oxide, another nitride or nothing, it wrongly grew the conductor in 11 (4 with that crowding), and nothing in 14. With O₂ or O₃ as the only co-reactant, all 12 processes of Co, Cu, Ni and W really gave oxides, but it gave the metal in 7. It was off by a mean 122 K (23% of the absolute temperature; +89 K with its sign) in 11 lowest reported temperatures of growth, most of all on the nitrides, against 79 K for guessing their median. In 11 temperatures of decomposition, many only bounds and none on Cu or Ni, it was off by 264 K (51%; +264 K), or 135 K (26%; +84 K) with graphite, against 66 K. Those figures count as 650 °C the 2 that didn't grow below that, and the 7 that didn't decompose (1 with graphite)."], "members": [{"member": "Cu(P(CH3)3)(acac)", "note": "No temperature can be given in rev-vdW-DF2, r²SCAN+rVV10, optB88-vdW and RPBE. Any metal from the precursor by itself grows at this compound face's rates, though it would soon cover the face, so such growth may be false. As the precursor lands, a ligand already lets go of much of its hold on the metal, so its binding includes that, and its first barriers aren't those of the whole molecule. Whether a search finds such a form is partly chance, and can make similar precursors' binding differ by over 2 eV. The precursor's carbon has no sink in the model's main runs, so any that stays shuts the face, and limits the growth by assumption. A lack of deposition by the precursor alone, or a window's upper end, is therefore no sign that it's stable. In the other limit, if its carbon can also become graphite with no barrier, which may be too easy, the precursor alone still stops up to 650 °C in rev-vdW-DF2. Other residues, or fragments that don't reach bare C, can still shut the face, so that is no sign of stability either. Near or below the simulated amounts of Cu* and O*, DFT's layers rebuild the face or react, so their saturation is unsure, and a real face may go on reacting."}, {"member": "Cu(P(CH3)3)Cp", "note": "With shared crowding, 648 K. As the precursor lands, a ligand already lets go of much of its hold on the metal, so its binding includes that, and its first barriers aren't those of the whole molecule. Whether a search finds such a form is partly chance, and can make similar precursors' binding differ by over 2 eV. The precursor's carbon has no sink in the model's main runs, so any that stays shuts the face, and limits the growth by assumption. A lack of deposition by the precursor alone, or a window's upper end, is therefore no sign that it's stable. In the other limit, if its carbon can also become graphite with no barrier, which may be too easy, the precursor alone first goes on depositing at 350 °C in rev-vdW-DF2. Only bare C atoms and chains become graphite, so any other fragments can jam the face, and delay that by over 100 K. Near or below the simulated amounts of Cu*, DFT's layers rebuild the face or react, so their saturation is unsure, and a real face may go on reacting.", "rev-vdW-DF2": 623.0, "r²SCAN+rVV10": 673.0, "optB88-vdW": 598.0, "RPBE": 648.0}, {"member": "Cu(acac)2", "note": "No temperature can be given in rev-vdW-DF2, r²SCAN+rVV10, optB88-vdW and RPBE. Any metal from the precursor by itself grows at this compound face's rates, though it would soon cover the face, so such growth may be false. As the precursor lands, a ligand already lets go of much of its hold on the metal, so its binding includes that, and its first barriers aren't those of the whole molecule. Whether a search finds such a form is partly chance, and can make similar precursors' binding differ by over 2 eV. The precursor's carbon has no sink in the model's main runs, so any that stays shuts the face, and limits the growth by assumption. A lack of deposition by the precursor alone, or a window's upper end, is therefore no sign that it's stable. In the other limit, if its carbon can also become graphite with no barrier, which may be too easy, the precursor alone still stops up to 650 °C in rev-vdW-DF2. Other residues, or fragments that don't reach bare C, can still shut the face, so that is no sign of stability either. Near or below the simulated amounts of Cu*, C* and O*, DFT's layers rebuild the face or react, so their saturation is unsure, and a real face may go on reacting."}, {"member": "Cu(dmap)2", "note": "No temperature can be given in rev-vdW-DF2, r²SCAN+rVV10, optB88-vdW and RPBE. As the precursor lands, a ligand already lets go of much of its hold on the metal, so its binding includes that, and its first barriers aren't those of the whole molecule. Whether a search finds such a form is partly chance, and can make similar precursors' binding differ by over 2 eV. The precursor's carbon has no sink in the model's main runs, so any that stays shuts the face, and limits the growth by assumption. A lack of deposition by the precursor alone, or a window's upper end, is therefore no sign that it's stable. In the other limit, if its carbon can also become graphite with no barrier, which may be too easy, the precursor alone still stops up to 650 °C in rev-vdW-DF2. Other residues, or fragments that don't reach bare C, can still shut the face, so that is no sign of stability either. Near or below the simulated amounts of Cu*, dmap* and O*, DFT's layers rebuild the face or react, so their saturation is unsure, and a real face may go on reacting."}, {"member": "Cu(hfac)(cod)", "note": "No temperature can be given in rev-vdW-DF2, r²SCAN+rVV10, optB88-vdW and RPBE. As the precursor lands, a ligand already lets go of much of its hold on the metal, so its binding includes that, and its first barriers aren't those of the whole molecule. Whether a search finds such a form is partly chance, and can make similar precursors' binding differ by over 2 eV. The precursor's carbon has no sink in the model's main runs, so any that stays shuts the face, and limits the growth by assumption. A lack of deposition by the precursor alone, or a window's upper end, is therefore no sign that it's stable. In the other limit, if its carbon can also become graphite with no barrier, which may be too easy, the precursor alone still stops up to 650 °C in rev-vdW-DF2. Other residues, or fragments that don't reach bare C, can still shut the face, so that is no sign of stability either. Near or below the simulated amounts of Cu*, F* and O*, DFT's layers rebuild the face or react, so their saturation is unsure, and a real face may go on reacting."}, {"member": "Cu(hfac)(vtms)", "note": "No temperature can be given in rev-vdW-DF2, r²SCAN+rVV10, optB88-vdW and RPBE. As the precursor lands, a ligand already lets go of much of its hold on the metal, so its binding includes that, and its first barriers aren't those of the whole molecule. Whether a search finds such a form is partly chance, and can make similar precursors' binding differ by over 2 eV. The precursor's carbon has no sink in the model's main runs, so any that stays shuts the face, and limits the growth by assumption. A lack of deposition by the precursor alone, or a window's upper end, is therefore no sign that it's stable. In the other limit, if its carbon can also become graphite with no barrier, which may be too easy, the precursor alone still stops up to 650 °C in rev-vdW-DF2. Other residues, or fragments that don't reach bare C, can still shut the face, so that is no sign of stability either. Near or below the simulated amounts of Cu*, F* and O*, DFT's layers rebuild the face or react, so their saturation is unsure, and a real face may go on reacting."}, {"member": "Cu(hfac)2", "note": "No temperature can be given in rev-vdW-DF2, r²SCAN+rVV10, optB88-vdW and RPBE. As the precursor lands, a ligand already lets go of much of its hold on the metal, so its binding includes that, and its first barriers aren't those of the whole molecule. Whether a search finds such a form is partly chance, and can make similar precursors' binding differ by over 2 eV. The precursor's carbon has no sink in the model's main runs, so any that stays shuts the face, and limits the growth by assumption. A lack of deposition by the precursor alone, or a window's upper end, is therefore no sign that it's stable. In the other limit, if its carbon can also become graphite with no barrier, which may be too easy, the precursor alone still stops up to 650 °C in rev-vdW-DF2. Other residues, or fragments that don't reach bare C, can still shut the face, so that is no sign of stability either. Near or below the simulated amounts of Cu*, F* and O*, DFT's layers rebuild the face or react, so their saturation is unsure, and a real face may go on reacting."}, {"member": "[Cu(Me-amd)]2", "note": "With shared crowding, 523 K. Any metal from the precursor by itself grows at this compound face's rates, though it would soon cover the face, so such growth may be false. As the precursor lands, a ligand already lets go of much of its hold on the metal, so its binding includes that, and its first barriers aren't those of the whole molecule. Whether a search finds such a form is partly chance, and can make similar precursors' binding differ by over 2 eV. The precursor's carbon has no sink in the model's main runs, so any that stays shuts the face, and limits the growth by assumption. A lack of deposition by the precursor alone, or a window's upper end, is therefore no sign that it's stable. In the other limit, if its carbon can also become graphite with no barrier, which may be too easy, the precursor alone first goes on depositing at 400 °C in rev-vdW-DF2. Only bare C atoms and chains become graphite, so any other fragments can jam the face, and delay that by over 100 K. Near or below the simulated amounts of Cu*, Me-amd*, C* and N*, DFT's layers rebuild the face or react, so their saturation is unsure, and a real face may go on reacting.", "rev-vdW-DF2": 673.0, "r²SCAN+rVV10": 723.0, "optB88-vdW": 423.0, "RPBE": 523.0}, {"member": "[Cu(iPr-amd)]2", "note": "With shared crowding, 698 K. Any metal from the precursor by itself grows at this compound face's rates, though it would soon cover the face, so such growth may be false. At 325 °C in r²SCAN+rVV10 the deposit rises in step with the precursor's dose, though the precursor alone deposits almost nothing. That run has only the shared steps, and may crowd the precursor's own O, N or Si differently, so either result may be false. As the precursor lands, a ligand already lets go of much of its hold on the metal, so its binding includes that, and its first barriers aren't those of the whole molecule. Whether a search finds such a form is partly chance, and can make similar precursors' binding differ by over 2 eV. The precursor's carbon has no sink in the model's main runs, so any that stays shuts the face, and limits the growth by assumption. A lack of deposition by the precursor alone, or a window's upper end, is therefore no sign that it's stable. In the other limit, if its carbon can also become graphite with no barrier, which may be too easy, the precursor alone first goes on depositing at 400 °C in rev-vdW-DF2. Only bare C atoms and chains become graphite, so any other fragments can jam the face, and delay that by over 100 K. Near or below the simulated amounts of Cu*, C* and N*, DFT's layers rebuild the face or react, so their saturation is unsure, and a real face may go on reacting.", "rev-vdW-DF2": 673.0, "r²SCAN+rVV10": 498.0, "optB88-vdW": 723.0, "RPBE": 523.0}], "agreement": {"margin": 25.0, "all methods but RPBE": {"on_each_member's_sign": {"agree": 3, "disagree": 0}, "on_each_pair's_order": {"agree": 0, "disagree": 3}}, "all methods": {"on_each_member's_sign": {"agree": 3, "disagree": 0}, "on_each_pair's_order": {"agree": 0, "disagree": 3}}, "r²SCAN+rVV10 against rev-vdW-DF2": {"on_each_member's_sign": {"agree": 3, "disagree": 0}, "on_each_pair's_order": {"agree": 1, "disagree": 1, "too_close_to_tell": 1}, "mean_difference": -25.0, "mean_absolute_difference_as_percent_of_the_mean_size": 14.0, "mean_absolute_difference_in_changes_between_members_as_percent_of_their_mean_size": 450.0}, "optB88-vdW against rev-vdW-DF2": {"on_each_member's_sign": {"agree": 3, "disagree": 0}, "on_each_pair's_order": {"agree": 1, "disagree": 1, "too_close_to_tell": 1}, "mean_difference": -75.0, "mean_absolute_difference_as_percent_of_the_mean_size": 16.5, "mean_absolute_difference_in_changes_between_members_as_percent_of_their_mean_size": 600.0}, "RPBE against rev-vdW-DF2": {"on_each_member's_sign": {"agree": 3, "disagree": 0}, "on_each_pair's_order": {"agree": 0, "disagree": 2, "too_close_to_tell": 1}, "mean_difference": -91.7, "mean_absolute_difference_as_percent_of_the_mean_size": 16.5, "mean_absolute_difference_in_changes_between_members_as_percent_of_their_mean_size": 350.0}}}, {"quantity": "the width of the film's window of self-limited growth up to 400 °C, in K (25 for each temperature in it)", "methods_and_checks": ["Our own mean-field simulations of thermal ALD on one face of the film, every 25 °C from 50 to 650 °C, with rate constants from plane-wave DFT: rev-vdW-DF2's structures and vibrations, and each functional's single points. Doses are 10 Pa of the precursor for 2 s and 100 Pa of each co-reactant for 10 s. optB88-vdW is close kin to rev-vdW-DF2, and RPBE has no dispersion, which can give a molecule a false barrier to landing. The model has only the film's own surface and buries free carbon only where a quantity says so, so it can miss the decomposition that ends a real window. It assumes that by-products never return, so that an uphill cycle can run, that a dose of Si or B limits itself, and that just one layer of a compound film can react in a cycle, and mixes freely. It also assumes that H and a co-reactant's own species don't crowd the precursor's, though in DFT's layers they do. Many windows rest on that, so a note gives rev-vdW-DF2's value with shared crowding where it differs. Each cycle has its own list of steps, whose choice can change a carbon-bearing precursor's growth hundreds of times, and decide whether there is any. A full layer can jam, since a step's products need their whole size in it, which can give a false lack of growth. Growth can be very sensitive to those sizes: making one residue 7% smaller cut one cycle's a hundredfold, and giving fragments that differ only in H their own sizes, in place of one, moved some onsets by over 200 K, in several functionals alike. Growth counts as the film's where it's near its composition, the precursor doesn't go on depositing with its residues, and no one foreign solid stays favoured, with over one atom a nm² of its foreign elements on the face, through all the doses (in unlimited growth, the precursor's) of the last cycle, or of most of the last ones where they swing. One usually is after some dose, so a real film may be impure. Growth doesn't count as self-limited where a longer dose of the precursor, or of a co-reactant with Al or Zn, was found to raise the deposit steeply, to several layers. All four functionals put every checked deposition from a halide, a carbonyl or RuO4 too far uphill, by about half of its enthalpy's mean size, so a lack of growth, or etching, may be false even where they agree. This model missed our pass mark against published processes (70% of each outcome right, and temperatures within 50 K, better than guessing their median and 75% in order). So did an earlier version, whose cases guided its changes. It ran at its own doses, on flat faces, and is fitted to no case, but wasn't built blind to any. Growth counted, self-limited or not, at any temperature that the paper tried, unless one foreign solid stayed favoured. The figures are rev-vdW-DF2's. Its new cases are too few for a pass. Of 6 processes that grew the metal, it grew it in 3, but all of those are just old cases with one more dose. In 6 that grew an oxide or a nitride, it grew no metal, but nothing else either. For 7 precursors, its temperatures of decomposition were a mean 219 K from the published ones (42% of the absolute temperature; +162 K with its sign), or 120 K (23%; +40 K) if their carbon can become graphite, against 85 K for guessing their median. Many of the published ones are only upper bounds, and one is disputed. On the old cases, which are no test of the changes, it grew the metal in 19 of the 24 that did (RPBE in 4, and rev-vdW-DF2 in 2 if every adsorbate crowds every other), and wrongly in 3 of the 11 that didn't. It was off by 78 K (16%; +58 K) in 18 lowest reported temperatures of growth, against 47 K for guessing, and by 267 K (50%; +255 K) in 8 of decomposition, or 126 K (24%; +37 K) with graphite, against 86 K. Temperatures outside 50 to 650 °C count as those ends, and without graphite 9 of the 15 precursors didn't decompose below 650 °C. Most of the processes that grew the metal burn the ligands of Ru, Rh or Ir, and none confirms the model's growth from a chloride, or of a silicide or an aluminide. The model also missed our pass mark on published processes for Co, Cu, Ni, Pt, W and four nitrides, with no silicide or aluminide among them. They were listed beforehand, but the model was then changed after runs on closely related cycles, and a few weren't calculated. In rev-vdW-DF2 it grew the metal in 13 of 15 that did (7 if every adsorbate crowds every other, and 4 in RPBE), though two of those were only a Cu precursor's own decomposition. The count stayed at 13 until more of nitrogen's steps were added, which made it 14, but that came after these results had been seen, so the gain is no test. It grew the metal in just 2 of 12 more that had been set aside as poorer tests. It grew a conducting nitride in 2 of 10 that did, and only from 450 °C. Of 28 that gave an oxide, another nitride or nothing, it wrongly grew the conductor in 11 (4 with that crowding), and nothing in 14. With O₂ or O₃ as the only co-reactant, all 12 processes of Co, Cu, Ni and W really gave oxides, but it gave the metal in 7. It was off by a mean 122 K (23% of the absolute temperature; +89 K with its sign) in 11 lowest reported temperatures of growth, most of all on the nitrides, against 79 K for guessing their median. In 11 temperatures of decomposition, many only bounds and none on Cu or Ni, it was off by 264 K (51%; +264 K), or 135 K (26%; +84 K) with graphite, against 66 K. Those figures count as 650 °C the 2 that didn't grow below that, and the 7 that didn't decompose (1 with graphite)."], "members": [{"member": "Cu(P(CH3)3)(acac)", "note": "Any metal from the precursor by itself grows at this compound face's rates, though it would soon cover the face, so such growth may be false. As the precursor lands, a ligand already lets go of much of its hold on the metal, so its binding includes that, and its first barriers aren't those of the whole molecule. Whether a search finds such a form is partly chance, and can make similar precursors' binding differ by over 2 eV. The precursor's carbon has no sink in the model's main runs, so any that stays shuts the face, and limits the growth by assumption. A lack of deposition by the precursor alone, or a window's upper end, is therefore no sign that it's stable. In the other limit, if its carbon can also become graphite with no barrier, which may be too easy, the precursor alone still stops up to 650 °C in rev-vdW-DF2. Other residues, or fragments that don't reach bare C, can still shut the face, so that is no sign of stability either. Near or below the simulated amounts of Cu* and O*, DFT's layers rebuild the face or react, so their saturation is unsure, and a real face may go on reacting.", "rev-vdW-DF2": 0.0, "r²SCAN+rVV10": 0.0, "optB88-vdW": 0.0, "RPBE": 0.0}, {"member": "Cu(P(CH3)3)Cp", "note": "As the precursor lands, a ligand already lets go of much of its hold on the metal, so its binding includes that, and its first barriers aren't those of the whole molecule. Whether a search finds such a form is partly chance, and can make similar precursors' binding differ by over 2 eV. The precursor's carbon has no sink in the model's main runs, so any that stays shuts the face, and limits the growth by assumption. A lack of deposition by the precursor alone, or a window's upper end, is therefore no sign that it's stable. In the other limit, if its carbon can also become graphite with no barrier, which may be too easy, the precursor alone first goes on depositing at 350 °C in rev-vdW-DF2. Only bare C atoms and chains become graphite, so any other fragments can jam the face, and delay that by over 100 K. At 125 and 250 °C in RPBE the cycles don't settle, but swing, and their mean is given. Such swings need the model's uniform layer, and may not be real. Near or below the simulated amounts of Cu* and Cl*, DFT's layers rebuild the face or react, so their saturation is unsure, and a real face may go on reacting.", "rev-vdW-DF2": 0.0, "r²SCAN+rVV10": 0.0, "optB88-vdW": 0.0, "RPBE": 0.0}, {"member": "Cu(acac)2", "note": "Any metal from the precursor by itself grows at this compound face's rates, though it would soon cover the face, so such growth may be false. As the precursor lands, a ligand already lets go of much of its hold on the metal, so its binding includes that, and its first barriers aren't those of the whole molecule. Whether a search finds such a form is partly chance, and can make similar precursors' binding differ by over 2 eV. The precursor's carbon has no sink in the model's main runs, so any that stays shuts the face, and limits the growth by assumption. A lack of deposition by the precursor alone, or a window's upper end, is therefore no sign that it's stable. In the other limit, if its carbon can also become graphite with no barrier, which may be too easy, the precursor alone still stops up to 650 °C in rev-vdW-DF2. Other residues, or fragments that don't reach bare C, can still shut the face, so that is no sign of stability either. No calculated solid limits how fast AlHCl2 can leave, so that volatility is assumed. Near or below the simulated amounts of Cu*, C*, Cl* and O*, DFT's layers rebuild the face or react, so their saturation is unsure, and a real face may go on reacting.", "rev-vdW-DF2": 0.0, "r²SCAN+rVV10": 0.0, "optB88-vdW": 0.0, "RPBE": 0.0}, {"member": "Cu(dmap)2", "note": "As the precursor lands, a ligand already lets go of much of its hold on the metal, so its binding includes that, and its first barriers aren't those of the whole molecule. Whether a search finds such a form is partly chance, and can make similar precursors' binding differ by over 2 eV. The precursor's carbon has no sink in the model's main runs, so any that stays shuts the face, and limits the growth by assumption. A lack of deposition by the precursor alone, or a window's upper end, is therefore no sign that it's stable. In the other limit, if its carbon can also become graphite with no barrier, which may be too easy, the precursor alone still stops up to 650 °C in rev-vdW-DF2. Other residues, or fragments that don't reach bare C, can still shut the face, so that is no sign of stability either. At 125 and 175 °C in RPBE the cycles don't settle, but swing, and their mean is given. Such swings need the model's uniform layer, and may not be real. Near or below the simulated amounts of Cu*, dmap*, Cl* and O*, DFT's layers rebuild the face or react, so their saturation is unsure, and a real face may go on reacting.", "rev-vdW-DF2": 0.0, "r²SCAN+rVV10": 0.0, "optB88-vdW": 0.0, "RPBE": 0.0}, {"member": "Cu(hfac)(cod)", "note": "As the precursor lands, a ligand already lets go of much of its hold on the metal, so its binding includes that, and its first barriers aren't those of the whole molecule. Whether a search finds such a form is partly chance, and can make similar precursors' binding differ by over 2 eV. The precursor's carbon has no sink in the model's main runs, so any that stays shuts the face, and limits the growth by assumption. A lack of deposition by the precursor alone, or a window's upper end, is therefore no sign that it's stable. In the other limit, if its carbon can also become graphite with no barrier, which may be too easy, the precursor alone still stops up to 650 °C in rev-vdW-DF2. Other residues, or fragments that don't reach bare C, can still shut the face, so that is no sign of stability either. Near or below the simulated amounts of Cu*, F* and O*, DFT's layers rebuild the face or react, so their saturation is unsure, and a real face may go on reacting.", "rev-vdW-DF2": 0.0, "r²SCAN+rVV10": 0.0, "optB88-vdW": 0.0, "RPBE": 0.0}, {"member": "Cu(hfac)(vtms)", "note": "As the precursor lands, a ligand already lets go of much of its hold on the metal, so its binding includes that, and its first barriers aren't those of the whole molecule. Whether a search finds such a form is partly chance, and can make similar precursors' binding differ by over 2 eV. The precursor's carbon has no sink in the model's main runs, so any that stays shuts the face, and limits the growth by assumption. A lack of deposition by the precursor alone, or a window's upper end, is therefore no sign that it's stable. In the other limit, if its carbon can also become graphite with no barrier, which may be too easy, the precursor alone still stops up to 650 °C in rev-vdW-DF2. Other residues, or fragments that don't reach bare C, can still shut the face, so that is no sign of stability either. Near or below the simulated amounts of Cu*, F* and O*, DFT's layers rebuild the face or react, so their saturation is unsure, and a real face may go on reacting.", "rev-vdW-DF2": 0.0, "r²SCAN+rVV10": 0.0, "optB88-vdW": 0.0, "RPBE": 0.0}, {"member": "Cu(hfac)2", "note": "As the precursor lands, a ligand already lets go of much of its hold on the metal, so its binding includes that, and its first barriers aren't those of the whole molecule. Whether a search finds such a form is partly chance, and can make similar precursors' binding differ by over 2 eV. The precursor's carbon has no sink in the model's main runs, so any that stays shuts the face, and limits the growth by assumption. A lack of deposition by the precursor alone, or a window's upper end, is therefore no sign that it's stable. In the other limit, if its carbon can also become graphite with no barrier, which may be too easy, the precursor alone still stops up to 650 °C in rev-vdW-DF2. Other residues, or fragments that don't reach bare C, can still shut the face, so that is no sign of stability either. Near or below the simulated amounts of Cu*, F* and O*, DFT's layers rebuild the face or react, so their saturation is unsure, and a real face may go on reacting.", "rev-vdW-DF2": 0.0, "r²SCAN+rVV10": 0.0, "optB88-vdW": 0.0, "RPBE": 0.0}, {"member": "[Cu(Me-amd)]2", "note": "Any metal from the precursor by itself grows at this compound face's rates, though it would soon cover the face, so such growth may be false. As the precursor lands, a ligand already lets go of much of its hold on the metal, so its binding includes that, and its first barriers aren't those of the whole molecule. Whether a search finds such a form is partly chance, and can make similar precursors' binding differ by over 2 eV. The precursor's carbon has no sink in the model's main runs, so any that stays shuts the face, and limits the growth by assumption. A lack of deposition by the precursor alone, or a window's upper end, is therefore no sign that it's stable. In the other limit, if its carbon can also become graphite with no barrier, which may be too easy, the precursor alone first goes on depositing at 400 °C in rev-vdW-DF2. Only bare C atoms and chains become graphite, so any other fragments can jam the face, and delay that by over 100 K. Growth counts as self-limited at 425 °C in rev-vdW-DF2; 325 to 350 °C in RPBE, though it's unlimited at a lower temperature. Only thresholds tell the two apart, so it may still rise in step with the dose. Near or below the simulated amounts of Cu*, Me-amd*, C*, Cl* and N*, DFT's layers rebuild the face or react, so their saturation is unsure, and a real face may go on reacting.", "rev-vdW-DF2": 0.0, "r²SCAN+rVV10": 0.0, "optB88-vdW": 0.0, "RPBE": 0.0}, {"member": "[Cu(iPr-amd)]2", "note": "Any metal from the precursor by itself grows at this compound face's rates, though it would soon cover the face, so such growth may be false. At 325 °C in r²SCAN+rVV10 the deposit rises in step with the precursor's dose, though the precursor alone deposits almost nothing. That run has only the shared steps, and may crowd the precursor's own O, N or Si differently, so either result may be false. As the precursor lands, a ligand already lets go of much of its hold on the metal, so its binding includes that, and its first barriers aren't those of the whole molecule. Whether a search finds such a form is partly chance, and can make similar precursors' binding differ by over 2 eV. The precursor's carbon has no sink in the model's main runs, so any that stays shuts the face, and limits the growth by assumption. A lack of deposition by the precursor alone, or a window's upper end, is therefore no sign that it's stable. In the other limit, if its carbon can also become graphite with no barrier, which may be too easy, the precursor alone first goes on depositing at 400 °C in rev-vdW-DF2. Only bare C atoms and chains become graphite, so any other fragments can jam the face, and delay that by over 100 K. Growth counts as self-limited at 250 to 300 °C in r²SCAN+rVV10; 350 to 400 °C in RPBE, though it's unlimited at a lower temperature. Only thresholds tell the two apart, so it may still rise in step with the dose. At 125 °C in RPBE the cycles don't settle, but swing, and their mean is given. Such swings need the model's uniform layer, and may not be real. Near or below the simulated amounts of Cu*, C*, Cl* and N*, DFT's layers rebuild the face or react, so their saturation is unsure, and a real face may go on reacting.", "rev-vdW-DF2": 0.0, "r²SCAN+rVV10": 0.0, "optB88-vdW": 0.0, "RPBE": 0.0}, {"member": "[CuCl]3", "note": "For this halide the functionals may err downhill. rev-vdW-DF2's enthalpy of 1/4 [CuCl]4(g) → Cu(s) + 1/2 Cl2(g) at 25 °C is 0.72 eV, 28% under ωB97M-V's 1.00 (which uses the metal's measured sublimation), and optB88-vdW's is near it. So their growth, above all by the precursor alone, may be false or begin too cold. Any metal from the precursor by itself grows at this compound face's rates, though it would soon cover the face, so such growth may be false. In rev-vdW-DF2 CuCl's dose is over 10,000 times its vapour pressure at 50 °C, so it would probably just condense there. The model doesn't let it, so any growth there may be false. Near or below the simulated amounts of Cu* and Cl*, DFT's layers rebuild the face or react, so their saturation is unsure, and a real face may go on reacting.", "rev-vdW-DF2": 0.0, "r²SCAN+rVV10": 0.0, "optB88-vdW": 0.0, "RPBE": 0.0}, {"member": "[CuI]3", "note": "For this halide the functionals may err downhill. rev-vdW-DF2's enthalpy of 1/4 [CuI]4(g) → Cu(s) + 1/2 I2(g) at 25 °C is 0.16 eV, 62% under ωB97M-V's 0.42 (which uses the metal's measured sublimation), and optB88-vdW's is near it. So their growth, above all by the precursor alone, may be false or begin too cold. Any metal from the precursor by itself grows at this compound face's rates, though it would soon cover the face, so such growth may be false. In rev-vdW-DF2 CuI's dose is over 10,000 times its vapour pressure at 50 to 175 °C, so it would probably just condense there. The model doesn't let it, so any growth there may be false. Near or below the simulated amounts of Cu*, Cl* and I*, DFT's layers rebuild the face or react, so their saturation is unsure, and a real face may go on reacting.", "rev-vdW-DF2": 0.0, "r²SCAN+rVV10": 0.0, "optB88-vdW": 0.0, "RPBE": 0.0}], "agreement": {"margin": 25.0, "all methods but RPBE": {"on_each_member's_sign": {"agree": 0, "disagree": 0, "too_close_to_tell": 11}, "on_each_pair's_order": {"agree": 0, "disagree": 0, "too_close_to_tell": 55}}, "all methods": {"on_each_member's_sign": {"agree": 0, "disagree": 0, "too_close_to_tell": 11}, "on_each_pair's_order": {"agree": 0, "disagree": 0, "too_close_to_tell": 55}}, "r²SCAN+rVV10 against rev-vdW-DF2": {"on_each_member's_sign": {"agree": 0, "disagree": 0, "too_close_to_tell": 11}, "on_each_pair's_order": {"agree": 0, "disagree": 0, "too_close_to_tell": 55}, "mean_difference": 0.0, "mean_absolute_difference_as_percent_of_the_mean_size": null, "mean_absolute_difference_in_changes_between_members_as_percent_of_their_mean_size": null}, "optB88-vdW against rev-vdW-DF2": {"on_each_member's_sign": {"agree": 0, "disagree": 0, "too_close_to_tell": 11}, "on_each_pair's_order": {"agree": 0, "disagree": 0, "too_close_to_tell": 55}, "mean_difference": 0.0, "mean_absolute_difference_as_percent_of_the_mean_size": null, "mean_absolute_difference_in_changes_between_members_as_percent_of_their_mean_size": null}, "RPBE against rev-vdW-DF2": {"on_each_member's_sign": {"agree": 0, "disagree": 0, "too_close_to_tell": 11}, "on_each_pair's_order": {"agree": 0, "disagree": 0, "too_close_to_tell": 55}, "mean_difference": 0.0, "mean_absolute_difference_as_percent_of_the_mean_size": null, "mean_absolute_difference_in_changes_between_members_as_percent_of_their_mean_size": null}}}]}